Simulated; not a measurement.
{"series": "Single impacts of Ar at 25 eV on Si(111), with one CH₃ on each top Si atom, along the normal", "what_changes": "the aim", "about": "These values are gathered from the members' own records, and the series may have further members that aren't given here. A pair of members is compared in the methods that have both. The methods disagree on it if two put it in opposite orders, each by more than any stated margin, and it's otherwise too close to tell if one is within that margin. Signs are counted likewise. A percentage is null where the mean size is within the margin. Agreement between methods doesn't show that they're right.", "quantities": [{"quantity": "the share of its energy that the projectile takes away, in %", "methods_and_checks": ["Each value is from one trajectory of a neutral atom into a slab at rest, by Born–Oppenheimer dynamics in VASP in the functional that is named. It hasn't been checked against measurements. The periodic cells are small, which can change what leaves and the damage. Such cells were tested against much larger ones with Ar, on a learned potential. Where either cell lost an atom off its top, both lost as many in about 70%. The counts of broken bonds differed by 28% of their mean. Bonds are judged by distance."], "members": [{"member": "a point 0.1 Å from the highest Si atom", "note": "In r²SCAN: The Ar is reflected, and keeps 0.30 eV (1.2% of its energy). Nothing else leaves within 366 fs. Once relaxed, atoms of the slab that have moved by over 1 Å: 1 Si, 1 C and 6 H (the deepest began level with the host's top), of which 2 took a like atom's place (2 with no change of bonds, as when a group turns). The furthest move is 5.29 Å. Bonds between its remaining atoms that are broken: 3 Si–Si, 1 Si–C and 1 C–H. New ones: 6 Si–Si, 2 Si–C and 1 Si–H (1.47 to 2.40 Å). Its own record lists a doubt.", "r²SCAN": 1.2}, {"member": "point 1 of an evenly scattered sequence", "note": "In r²SCAN: The Ar is still trapped at the end, and once relaxed lies 1.5 Å beneath the host's top, 2.53 Å from the nearest Si. Nothing leaves within 441 fs. Once relaxed, atoms of the slab that have moved by over 1 Å: 18 H (the deepest began 2.3 Å above the host's top), of which 17 took a like atom's place (17 with no change of bonds, as when a group turns). The furthest move is 2.13 Å. Bonds between its remaining atoms that are broken: none. New ones: none. Its own record lists a doubt.", "r²SCAN": 0.0}]}, {"quantity": "the projectile's greatest depth beneath the host's highest atom, in Å", "methods_and_checks": ["Each value is from one trajectory of a neutral atom into a slab at rest, by Born–Oppenheimer dynamics in VASP in the functional that is named. It hasn't been checked against measurements."], "members": [{"member": "a point 0.1 Å from the highest Si atom", "note": "Its own record lists a doubt.", "r²SCAN": -2.61}, {"member": "point 1 of an evenly scattered sequence", "note": "Its own record lists a doubt.", "r²SCAN": 2.28}]}, {"quantity": "the greatest kinetic energy of any of the slab's atoms, in eV", "methods_and_checks": ["Each value is from one trajectory of a neutral atom into a slab at rest, by Born–Oppenheimer dynamics in VASP in the functional that is named. It hasn't been checked against measurements."], "members": [{"member": "a point 0.1 Å from the highest Si atom", "note": "Its own record lists a doubt.", "r²SCAN": 12.86}, {"member": "point 1 of an evenly scattered sequence", "note": "Its own record lists a doubt.", "r²SCAN": 2.39}]}, {"quantity": "the potential energy at the step with the greatest force on the projectile, in eV", "methods_and_checks": ["Single points in VASP on structures from one r²SCAN trajectory for each member, counted from the slab at rest and the projectile far away. All the methods share those structures, and what an impact leaves is partly chance, so their agreement doesn't make a jump between members a trend. No such energy has been checked against a measurement."], "members": [{"member": "a point 0.1 Å from the highest Si atom", "note": "Its own record lists a doubt.", "r²SCAN": 8.32, "r²SCAN+rVV10": 8.2, "PBEsol": 7.69, "RPBE": 8.49}, {"member": "point 1 of an evenly scattered sequence", "note": "Its own record lists a doubt.", "r²SCAN": 16.61, "r²SCAN+rVV10": 16.32, "PBEsol": 14.76, "RPBE": 16.63}], "agreement": {"margin": 0.2, "all methods": {"on_each_member's_sign": {"agree": 2, "disagree": 0}, "on_each_pair's_order": {"agree": 1, "disagree": 0}}, "r²SCAN+rVV10 against r²SCAN": {"on_each_member's_sign": {"agree": 2, "disagree": 0}, "on_each_pair's_order": {"agree": 1, "disagree": 0}, "mean_difference": -0.205, "mean_absolute_difference_as_percent_of_the_mean_size": 1.6, "mean_absolute_difference_in_changes_between_members_as_percent_of_their_mean_size": 2.1}, "PBEsol against r²SCAN": {"on_each_member's_sign": {"agree": 2, "disagree": 0}, "on_each_pair's_order": {"agree": 1, "disagree": 0}, "mean_difference": -1.24, "mean_absolute_difference_as_percent_of_the_mean_size": 9.9, "mean_absolute_difference_in_changes_between_members_as_percent_of_their_mean_size": 14.7}, "RPBE against r²SCAN": {"on_each_member's_sign": {"agree": 2, "disagree": 0}, "on_each_pair's_order": {"agree": 1, "disagree": 0}, "mean_difference": 0.095, "mean_absolute_difference_as_percent_of_the_mean_size": 0.8, "mean_absolute_difference_in_changes_between_members_as_percent_of_their_mean_size": 1.8}}}, {"quantity": "the lasting energy of the relaxed slab and of all that left it, in eV", "methods_and_checks": ["Single points in VASP on structures from one r²SCAN trajectory for each member, counted from the slab at rest and the projectile far away. All the methods share those structures, and what an impact leaves is partly chance, so their agreement doesn't make a jump between members a trend. No such energy has been checked against a measurement. The periodic cells are small, which can change what leaves and the damage. Such cells were tested against much larger ones with Ar, on a learned potential. Where either cell lost an atom off its top, both lost as many in about 70%. The counts of broken bonds differed by 28% of their mean. Bonds are judged by distance."], "members": [{"member": "a point 0.1 Å from the highest Si atom", "note": "One k-point couples the damage to its periodic images, so each method's value includes +0.11 eV, by which a shifted 2×2 mesh changes r²SCAN's on the same structures. Its own record lists a doubt.", "r²SCAN": 6.19, "r²SCAN+rVV10": 6.14, "PBEsol": 5.2, "RPBE": 5.76}, {"member": "point 1 of an evenly scattered sequence", "note": "One k-point couples the damage to its periodic images, so each method's value includes +0.01 eV, by which a shifted 2×2 mesh changes r²SCAN's on the same structures. Its own record lists a doubt.", "r²SCAN": 6.79, "r²SCAN+rVV10": 6.6, "PBEsol": 5.88, "RPBE": 6.86}], "agreement": {"margin": 0.3, "all methods": {"on_each_member's_sign": {"agree": 2, "disagree": 0}, "on_each_pair's_order": {"agree": 1, "disagree": 0}}, "r²SCAN+rVV10 against r²SCAN": {"on_each_member's_sign": {"agree": 2, "disagree": 0}, "on_each_pair's_order": {"agree": 1, "disagree": 0}, "mean_difference": -0.12, "mean_absolute_difference_as_percent_of_the_mean_size": 1.8, "mean_absolute_difference_in_changes_between_members_as_percent_of_their_mean_size": 23.3}, "PBEsol against r²SCAN": {"on_each_member's_sign": {"agree": 2, "disagree": 0}, "on_each_pair's_order": {"agree": 1, "disagree": 0}, "mean_difference": -0.95, "mean_absolute_difference_as_percent_of_the_mean_size": 14.6, "mean_absolute_difference_in_changes_between_members_as_percent_of_their_mean_size": 13.3}, "RPBE against r²SCAN": {"on_each_member's_sign": {"agree": 2, "disagree": 0}, "on_each_pair's_order": {"agree": 1, "disagree": 0}, "mean_difference": -0.18, "mean_absolute_difference_as_percent_of_the_mean_size": 3.9, "mean_absolute_difference_in_changes_between_members_as_percent_of_their_mean_size": 83.3}}}]}